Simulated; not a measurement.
{"material": "Pnma Ca₂Si(100) on Fm-3m MgO(100)", "family": "junctions of semiconductors and insulators", "design": {"substrate": "MgO", "film": "Ca2Si", "fit": 1}, "method": "One abrupt interface between two stoichiometric slabs in vacuum, at 0 K, with the film strained to the substrate. Indices are on the axes of each space group's standard setting. Each crystal was relaxed beforehand in r²SCAN+rVV10 in VASP. The learned potential PET-MAD ranked its faces and endings, and with D3 chose the arrangement, and but for magnetic metals and some other magnets set the film's thinning and inner displacements and each slab's far face, which DFT holds as they are. r²SCAN+rVV10 in our DFT code (PAW, 480 eV, dipole correction) relaxed up to 6 Å on each side of the interface, and the same atoms of each slab alone, for up to three pairs of endings. The values are those of the pair with the highest work of separation less the cost of its two cuts, which is the potential's less what the bare slabs gain in DFT. Band edges are those of the unstrained bulk crystals in HSE06, plus any spin–orbit shift from r²SCAN in VASP, lined up by the atoms' potentials in each slab's middle, and followed to the interface along any field there.", "check_against_measurements": {"summary": "The valence offsets were compared with published measurements on 103 pairs, whatever face was measured, and the conduction offsets on 40, many of them derived from measured gaps. They were 0.91 and 0.93 eV off (root mean square). Half of the valence offsets were within 0.38 eV, but 19 missed by over 1 eV, and the worst by 3.9 eV. Sorted afterwards, those with a face that is said to be made neutral by a partly filled plane, or with a warning of a field, did no better than predicting no change, and those with a gap of over 6 eV were about 1.2 eV off. The work and the dipole are unchecked. About a fifth of the library was added after this comparison: most of its magnets, ordered alloys and semimetals, every crystal of over 24 atoms, and those with Pr, Nd or a noble gas.", "properties": {"valence offset": {"bar": "missed, with a mean error in a change of 0.92 eV, against a bar of 0.35 and 1.76 for predicting no change", "least_change_taken_as_resolved": "0.95 eV"}, "conduction offset": {"bar": "missed, with a mean error in a change of 0.70 eV, against a bar of 0.35 and 1.42 for predicting no change", "least_change_taken_as_resolved": "0.95 eV"}}}, "known_limit": "Our DFT code often warns that a k-mesh, which is shifted off Γ, lacks the crystal's symmetry. For 107 bulk crystals with that warning, the HSE06 gaps were within 0.1 eV of VASP's. Its effect on the slabs is untested.", "warnings": ["Nothing tests how far the two crystals would react in time, or whether this interface could be grown. Other faces, endings or oxygen contents can give very different values."], "caution": "Some of these results are doubtful; see the notes after them.", "substrate": {"formula": "MgO", "space_group": "Fm-3m", "lattice_lengths_A": [4.185, 4.185, 4.185], "face": "(100)", "cells_in_the_ending": 1, "outer_planes_before_relaxing": "MgO, MgO at 2.1 Å", "on_the_relaxed_bare_face": "each element's outermost atom lies at a depth of 0.0 Å for O and 0.0 Å for Mg", "hse06_gap_eV": 6.69, "r2scan_rvv10_gap_without_spin_orbit_coupling_eV": 5.78, "spin_orbit_coupling_included": false, "bare_ionisation_energy_eV": 6.3, "bare_electron_affinity_eV": -0.39}, "film": {"formula": "Ca2Si", "space_group": "Pnma", "lattice_lengths_A": [7.59, 4.809, 8.998], "face": "(100)", "cells_in_the_ending": 1, "outer_planes_before_relaxing": "Ca, Ca at 1.0 Å, Si₂ at 1.8 Å, Ca at 2.5 Å (the cut goes through a plane of Ca₂, and leaves it partly filled, with Ca)", "on_the_relaxed_bare_face": "each element's outermost atom lies at a depth of 0.0 Å for Ca and 1.1 Å for Si", "note": "The lattice lengths are the unstrained crystal's, and the bare levels the strained film's.", "hse06_gap_eV": 0.68, "r2scan_rvv10_gap_without_spin_orbit_coupling_eV": 0.5, "spin_orbit_coupling_included": false, "bare_ionisation_energy_eV": 2.52, "bare_electron_affinity_eV": 1.84}, "fit": "2 cells of Ca₂Si(100) on 10 of MgO(100), with [010] along [01-2], in 87.6 Å² and 252 atoms; the film is strained by +4.0% and −2.7% in the plane and −0.7% along its normal", "values": {"valence_offset_eV": 4.31, "conduction_offset_eV": -1.71, "work_of_separation_J_per_m2": 0.51, "shortest_distance_across_A": 2.37, "interface_dipole_eV": 0.53, "alignment": "straddling (type I), with the lower conduction edge in Ca₂Si and the higher valence edge in Ca₂Si"}, "standard_errors": {}, "definitions": {"valence_offset_eV": "The film's valence edge less the substrate's.", "conduction_offset_eV": "The film's conduction edge less the substrate's.", "work_of_separation_J_per_m2": "The energy to part the interface into two relaxed slabs, with the film still strained.", "shortest_distance_across_A": "The shortest distance between an atom of the substrate and one of the film.", "interface_dipole_eV": "How far joining raises the film's levels against the substrate's, from where a common vacuum level puts them."}, "search": ["the learned potential PET-MAD, with D3's dispersion, relaxed 32 placings, and has a work of separation of 0.54 J/m² for this one", "MgO ends, before relaxing and in one cell of its face, in MgO, MgO at 2.1 Å", "Ca₂Si ends, before relaxing and in one cell of its face, in Ca, Ca at 1.0 Å, Si₂ at 1.8 Å, Ca at 2.5 Å (the cut goes through a plane of Ca₂, and leaves it partly filled, with Ca)"], "other_endings": [], "bonding": "shortest distance across 2.37 Å (Ca–O, the film's atom first); contacts within 1.17 times their covalent radii and 0.7 Å of both atoms' shortest: Ca–O 4.6 per nm² at 2.37–2.64 Å, Ca–Mg 5.7 per nm² at 2.86–3.13 Å", "structure": {"cell_A": [[2.959, 8.877, 0.0], [-8.877, 2.959, 0.0], [0.0, 0.0, 53.76]], "symbols": "Mg O Mg O Mg O Mg O Mg O Mg O Mg O Mg O Mg O Mg O Mg O Mg O Mg O Mg O Mg O Mg O Mg O Mg O Mg O Mg O Mg O Mg O Mg O Mg O Mg O Mg O Mg O Mg O Mg O Mg O Mg O Mg O Mg O Mg O Mg O Mg O Mg O Mg O Mg O Mg O Mg O Mg O Mg O Mg O Mg O Mg O Mg O Mg O Mg O Mg O Mg O Mg O Mg O Mg O Mg O Mg O Mg O Mg O Mg O Mg O Mg O Mg O Mg O Mg O Mg O Mg O Mg O Mg O Mg O Mg O Mg O Mg O Mg O Mg O Mg O Mg O Mg O Mg O Mg O Mg O Mg O Mg O Mg O Mg O Mg O Mg O Mg O Mg O Mg O Mg O Ca Ca Si Si Ca Ca Ca Ca Si Si Ca Ca Ca Ca Si Si Ca Ca Ca Ca Si Si Ca Ca Ca Ca Si Si Ca Ca Ca Ca Si Si Ca Ca Ca Ca Si Si Ca Ca Ca Ca Si Si Ca Ca Ca Ca Si Si Ca Ca Ca Ca Si Si Ca Ca Ca Ca Si Si Ca Ca Ca Ca Si Si Ca Ca", "substrate_atoms": 180, "positions_from_the_learned_potential_A": [[-5.92, 2.96, 6.61], [-4.44, 4.44, 6.6], [-4.44, 4.44, 8.7], [-5.92, 2.96, 8.72], [-2.96, 5.92, 10.8], [-4.44, 4.44, 10.81], [-4.44, 4.44, 12.9], [-5.92, 5.92, 12.9], [-5.92, 2.96, 14.99], [-4.44, 4.44, 14.99], [-4.44, 4.44, 17.08], [-2.96, 2.96, 17.08], [-5.91, 2.95, 19.18], [-4.44, 4.43, 19.17], [-4.43, 4.41, 21.26], [-5.9, 2.95, 21.32], [-5.96, 3.03, 23.66], [-4.37, 4.5, 23.53], [-5.92, 5.92, 6.61], [-4.44, 7.4, 6.6], [-4.44, 7.4, 8.7], [-5.92, 5.92, 8.72], [-2.96, 8.88, 10.8], [-4.44, 7.4, 10.81], [-4.44, 7.4, 12.9], [-5.92, 8.88, 12.9], [-5.92, 5.92, 14.99], [-4.44, 7.4, 14.99], [-4.44, 7.4, 17.08], [-2.96, 5.92, 17.08], [-5.91, 5.92, 19.16], [-4.43, 7.41, 19.17], [-4.42, 7.4, 21.22], [-5.91, 5.91, 21.23], [-5.86, 5.88, 23.24], [-4.42, 7.35, 23.26], [-5.92, 8.88, 6.61], [-4.44, 10.36, 6.6], [-4.44, 10.36, 8.7], [-5.92, 8.88, 8.72], [-5.92, 2.96, 10.8], [-4.44, 10.36, 10.81], [-4.44, 10.36, 12.9], [2.96, 8.88, 12.9], [-5.92, 8.88, 14.99], [-4.44, 10.36, 14.99], [-4.44, 10.36, 17.08], [-2.96, 8.88, 17.08], [-5.92, 8.89, 19.18], [-4.43, 10.36, 19.18], [-4.42, 10.37, 21.29], [-5.92, 8.87, 21.28], [-5.9, 8.81, 23.38], [-4.51, 10.4, 23.52], [-2.96, 2.96, 6.61], [-1.48, 4.44, 6.6], [-1.48, 4.44, 8.7], [-2.96, 2.96, 8.72], [-0.0, 5.92, 10.8], [-1.48, 4.44, 10.81], [-1.48, 4.44, 12.9], [-2.96, 5.92, 12.9], [-2.96, 2.96, 14.99], [-1.48, 4.44, 14.99], [-1.48, 4.44, 17.08], [-0.0, 2.96, 17.08], [-2.97, 2.95, 19.17], [-1.48, 4.43, 19.17], [-1.47, 4.44, 21.25], [-2.99, 2.95, 21.3], [-2.92, 2.95, 23.45], [-1.48, 4.44, 23.27], [-2.96, 5.92, 6.61], [-1.48, 7.4, 6.6], [-1.48, 7.4, 8.7], [-2.96, 5.92, 8.72], [-0.0, 8.88, 10.8], [-1.48, 7.4, 10.81], [-1.48, 7.4, 12.9], [-2.96, 8.88, 12.9], [-2.96, 5.92, 14.99], [-1.48, 7.4, 14.99], [-1.48, 7.4, 17.08], [-0.0, 5.92, 17.08], [-2.95, 5.92, 19.17], [-1.48, 7.4, 19.18], [-1.43, 7.43, 21.3], [-2.95, 5.91, 21.22], [-2.88, 5.94, 23.24], [-1.47, 7.4, 23.39], [-2.96, 8.88, 6.61], [-1.48, 10.36, 6.6], [-1.48, 10.36, 8.7], [-2.96, 8.88, 8.72], [-2.96, 2.96, 10.8], [-1.48, 10.36, 10.81], [-4.44, 1.48, 12.9], [-5.92, 2.96, 12.9], [-2.96, 8.88, 14.99], [-4.44, 1.48, 14.99], [-1.48, 10.36, 17.08], [-0.0, 8.88, 17.08], [-2.95, 8.88, 19.18], [-4.44, 1.48, 19.18], [-1.48, 10.35, 21.32], [-2.95, 8.9, 21.3], [-2.99, 8.81, 23.39], [-1.54, 10.34, 23.71], [2.96, 8.88, 6.61], [-7.4, 4.44, 6.6], [-7.4, 4.44, 8.7], [2.96, 8.88, 8.72], [-5.92, 5.92, 10.8], [-7.4, 4.44, 10.81], [-7.4, 4.44, 12.9], [0.0, 2.96, 12.9], [0.0, 0.0, 14.99], [-7.4, 4.44, 14.99], [-7.4, 4.44, 17.08], [-5.92, 2.96, 17.08], [2.95, 8.87, 19.17], [-7.39, 4.43, 19.17], [-7.39, 4.43, 21.24], [-5.92, 11.83, 21.23], [-0.04, 0.08, 23.2], [-7.42, 4.48, 23.31], [-0.0, 2.96, 6.61], [1.48, 4.44, 6.6], [1.48, 4.44, 8.7], [-0.0, 2.96, 8.72], [-5.92, 8.88, 10.8], [1.48, 4.44, 10.81], [1.48, 4.44, 12.9], [-0.0, 5.92, 12.9], [-0.0, 2.96, 14.99], [1.48, 4.44, 14.99], [1.48, 4.44, 17.08], [-5.92, 5.92, 17.08], [-0.0, 2.96, 19.17], [-7.39, 7.4, 19.17], [1.47, 4.45, 21.25], [0.0, 2.96, 21.24], [-0.07, 2.95, 23.31], [-7.37, 7.33, 23.51], [-0.0, 5.92, 6.61], [1.48, 7.4, 6.6], [1.48, 7.4, 8.7], [-0.0, 5.92, 8.72], [2.96, 8.88, 10.8], [1.48, 7.4, 10.81], [1.48, 7.4, 12.9], [-0.0, 8.88, 12.9], [-0.0, 5.92, 14.99], [1.48, 7.4, 14.99], [1.48, 7.4, 17.08], [-5.92, 8.88, 17.08], [0.0, 5.93, 19.17], [1.48, 7.39, 19.17], [1.45, 7.4, 21.3], [0.02, 5.92, 21.28], [-0.03, 5.92, 23.53], [1.54, 7.38, 23.42], [-0.0, 8.88, 6.61], [-1.48, 1.48, 6.6], [-1.48, 1.48, 8.7], [-0.0, 8.88, 8.72], [-0.0, 2.96, 10.8], [-1.48, 1.48, 10.81], [-1.48, 1.48, 12.9], [-2.96, 2.96, 12.9], [-0.0, 8.88, 14.99], [-1.48, 1.48, 14.99], [-1.48, 1.48, 17.08], [2.96, 8.88, 17.08], [-0.0, 8.88, 19.18], [-1.48, 1.48, 19.17], [-1.53, 1.47, 21.26], [-0.01, 8.89, 21.25], [0.07, 8.84, 23.79], [-1.49, 1.48, 23.32], [-2.48, 2.46, 47.16], [-5.99, 3.63, 46.67], [-1.9, 9.67, 46.02], [0.23, 1.56, 45.67], [0.95, 8.72, 44.99], [-4.61, 10.57, 44.11], [-3.64, 2.86, 43.75], [-0.16, 1.69, 42.68], [0.43, 8.9, 42.02], [-6.23, 3.71, 42.0], [-2.39, 9.84, 41.29], [-5.89, 11.0, 40.27], [-2.4, 2.45, 39.98], [-5.9, 3.61, 38.95], [-2.05, 9.73, 38.25], [0.16, 1.59, 38.23], [0.76, 8.79, 37.52], [-4.62, 10.58, 36.5], [-3.67, 2.87, 36.2], [-0.17, 1.7, 35.18], [0.43, 8.9, 34.48], [-6.23, 3.71, 34.46], [-2.39, 9.84, 33.75], [-5.89, 11.0, 32.73], [-2.4, 2.45, 32.44], [-5.9, 3.61, 31.42], [-2.05, 9.73, 30.71], [0.17, 1.58, 30.7], [0.73, 8.79, 29.96], [-4.6, 10.58, 29.04], [-3.65, 2.94, 28.72], [-0.34, 1.75, 27.65], [0.5, 8.82, 26.91], [-6.32, 3.7, 26.83], [-1.99, 10.0, 26.14], [-5.49, 10.71, 25.76], [-1.0, 6.9, 47.16], [-4.51, 8.07, 46.67], [-3.38, 5.23, 46.02], [1.71, 6.0, 45.67], [-0.53, 4.28, 44.99], [-6.09, 6.14, 44.11], [-2.16, 7.3, 43.75], [1.32, 6.13, 42.68], [-1.05, 4.46, 42.02], [-4.75, 8.15, 42.0], [-3.87, 5.4, 41.29], [-7.37, 6.57, 40.27], [-0.92, 6.88, 39.98], [-4.42, 8.05, 38.95], [-3.53, 5.29, 38.25], [1.64, 6.03, 38.23], [-0.71, 4.35, 37.52], [-6.1, 6.14, 36.5], [-2.19, 7.31, 36.2], [1.31, 6.14, 35.18], [-1.05, 4.46, 34.48], [-4.75, 8.15, 34.46], [-3.87, 5.4, 33.75], [-7.37, 6.57, 32.73], [-0.92, 6.88, 32.44], [-4.42, 8.05, 31.42], [-3.53, 5.29, 30.71], [1.64, 6.03, 30.79], [-0.7, 4.35, 30.0], [-6.08, 6.1, 29.02], [-2.25, 7.27, 28.51], [1.16, 6.18, 27.83], [-1.08, 4.49, 26.92], [-4.8, 8.13, 26.88], [-3.93, 5.18, 26.03], [-7.24, 6.72, 25.78]], "relaxed_positions_A": [[-5.92, 2.96, 6.61], [-4.44, 4.44, 6.6], [-4.44, 4.44, 8.7], [-5.92, 2.96, 8.72], [-2.96, 5.92, 10.8], [-4.44, 4.44, 10.81], [-4.44, 4.44, 12.9], [-5.92, 5.92, 12.9], [-5.92, 2.96, 14.99], [-4.44, 4.44, 14.99], [-4.44, 4.44, 17.08], [-2.96, 2.96, 17.08], [-5.91, 2.95, 19.19], [-4.44, 4.43, 19.18], [-4.43, 4.41, 21.27], [-5.91, 2.96, 21.35], [-5.96, 3.04, 23.64], [-4.38, 4.5, 23.54], [-5.92, 5.92, 6.61], [-4.44, 7.4, 6.6], [-4.44, 7.4, 8.7], [-5.92, 5.92, 8.72], [-2.96, 8.88, 10.8], [-4.44, 7.4, 10.81], [-4.44, 7.4, 12.9], [-5.92, 8.88, 12.9], [-5.92, 5.92, 14.99], [-4.44, 7.4, 14.99], [-4.44, 7.4, 17.08], [-2.96, 5.92, 17.08], [-5.92, 5.92, 19.17], [-4.44, 7.41, 19.17], [-4.43, 7.4, 21.23], [-5.91, 5.91, 21.24], [-5.87, 5.89, 23.24], [-4.43, 7.35, 23.27], [-5.92, 8.88, 6.61], [-4.44, 10.36, 6.6], [-4.44, 10.36, 8.7], [-5.92, 8.88, 8.72], [-5.92, 2.96, 10.8], [-4.44, 10.36, 10.81], [-4.44, 10.36, 12.9], [2.96, 8.88, 12.9], [-5.92, 8.88, 14.99], [-4.44, 10.36, 14.99], [-4.44, 10.36, 17.08], [-2.96, 8.88, 17.08], [-5.92, 8.89, 19.19], [-4.43, 10.36, 19.19], [-4.43, 10.37, 21.31], [-5.92, 8.87, 21.3], [-5.9, 8.81, 23.39], [-4.51, 10.4, 23.53], [-2.96, 2.96, 6.61], [-1.48, 4.44, 6.6], [-1.48, 4.44, 8.7], [-2.96, 2.96, 8.72], [-0.0, 5.92, 10.8], [-1.48, 4.44, 10.81], [-1.48, 4.44, 12.9], [-2.96, 5.92, 12.9], [-2.96, 2.96, 14.99], [-1.48, 4.44, 14.99], [-1.48, 4.44, 17.08], [0.0, 2.96, 17.08], [-2.97, 2.95, 19.18], [-1.48, 4.44, 19.18], [-1.47, 4.45, 21.26], [-2.99, 2.95, 21.31], [-2.92, 2.95, 23.45], [-1.49, 4.45, 23.29], [-2.96, 5.92, 6.61], [-1.48, 7.4, 6.6], [-1.48, 7.4, 8.7], [-2.96, 5.92, 8.72], [-0.0, 8.88, 10.8], [-1.48, 7.4, 10.81], [-1.48, 7.4, 12.9], [-2.96, 8.88, 12.9], [-2.96, 5.92, 14.99], [-1.48, 7.4, 14.99], [-1.48, 7.4, 17.08], [0.0, 5.92, 17.08], [-2.95, 5.92, 19.17], [-1.48, 7.4, 19.18], [-1.43, 7.43, 21.31], [-2.95, 5.92, 21.23], [-2.89, 5.95, 23.25], [-1.47, 7.41, 23.39], [-2.96, 8.88, 6.61], [-1.48, 10.36, 6.6], [-1.48, 10.36, 8.7], [-2.96, 8.88, 8.72], [-2.96, 2.96, 10.8], [-1.48, 10.36, 10.81], [-4.44, 1.48, 12.9], [-5.92, 2.96, 12.9], [-2.96, 8.88, 14.99], [-4.44, 1.48, 14.99], [-1.48, 10.36, 17.08], [0.0, 8.88, 17.08], [-2.95, 8.89, 19.18], [-4.44, 1.48, 19.19], [-1.48, 10.35, 21.35], [-2.96, 8.91, 21.31], [-2.99, 8.81, 23.38], [-1.54, 10.34, 23.7], [2.96, 8.88, 6.61], [-7.4, 4.44, 6.6], [-7.4, 4.44, 8.7], [2.96, 8.88, 8.72], [-5.92, 5.92, 10.8], [-7.4, 4.44, 10.81], [-7.4, 4.44, 12.9], [0.0, 2.96, 12.9], [0.0, 0.0, 14.99], [-7.4, 4.44, 14.99], [-7.4, 4.44, 17.08], [-5.92, 2.96, 17.08], [2.95, 8.87, 19.18], [-7.39, 4.43, 19.18], [-7.39, 4.44, 21.26], [-5.92, 11.83, 21.24], [-0.04, 0.09, 23.22], [-7.42, 4.5, 23.33], [-0.0, 2.96, 6.61], [1.48, 4.44, 6.6], [1.48, 4.44, 8.7], [-0.0, 2.96, 8.72], [-5.92, 8.88, 10.8], [1.48, 4.44, 10.81], [1.48, 4.44, 12.9], [0.0, 5.92, 12.9], [0.0, 2.96, 14.99], [1.48, 4.44, 14.99], [1.48, 4.44, 17.08], [-5.92, 5.92, 17.08], [-0.0, 2.96, 19.17], [-7.39, 7.4, 19.18], [1.47, 4.45, 21.27], [0.0, 2.97, 21.25], [-0.08, 2.95, 23.31], [-7.38, 7.33, 23.53], [-0.0, 5.92, 6.61], [1.48, 7.4, 6.6], [1.48, 7.4, 8.7], [-0.0, 5.92, 8.72], [2.96, 8.88, 10.8], [1.48, 7.4, 10.81], [1.48, 7.4, 12.9], [0.0, 8.88, 12.9], [0.0, 5.92, 14.99], [1.48, 7.4, 14.99], [1.48, 7.4, 17.08], [-5.92, 8.88, 17.08], [0.0, 5.93, 19.18], [1.48, 7.4, 19.18], [1.45, 7.4, 21.33], [0.02, 5.92, 21.3], [-0.04, 5.92, 23.53], [1.55, 7.38, 23.47], [-0.0, 8.88, 6.61], [-1.48, 1.48, 6.6], [-1.48, 1.48, 8.7], [-0.0, 8.88, 8.72], [-0.0, 2.96, 10.8], [-1.48, 1.48, 10.81], [-1.48, 1.48, 12.9], [-2.96, 2.96, 12.9], [0.0, 8.88, 14.99], [-1.48, 1.48, 14.99], [-1.48, 1.48, 17.08], [2.96, 8.88, 17.08], [-0.0, 8.88, 19.19], [-1.48, 1.48, 19.18], [-1.53, 1.47, 21.27], [-0.01, 8.89, 21.27], [0.07, 8.84, 23.8], [-1.49, 1.48, 23.33], [-2.46, 2.44, 47.28], [-5.97, 3.61, 46.79], [-1.88, 9.65, 46.14], [0.25, 1.54, 45.79], [0.97, 8.7, 45.11], [-4.59, 10.55, 44.23], [-3.62, 2.84, 43.87], [-0.14, 1.67, 42.8], [0.45, 8.87, 42.14], [-6.21, 3.69, 42.12], [-2.37, 9.82, 41.41], [-5.87, 10.98, 40.39], [-2.38, 2.42, 40.1], [-5.87, 3.58, 39.08], [-2.03, 9.71, 38.37], [0.18, 1.57, 38.35], [0.79, 8.76, 37.64], [-4.6, 10.56, 36.62], [-3.65, 2.84, 36.33], [-0.15, 1.68, 35.31], [0.45, 8.87, 34.6], [-6.21, 3.69, 34.58], [-2.37, 9.82, 33.87], [-5.87, 10.98, 32.85], [-2.38, 2.42, 32.56], [-5.87, 3.58, 31.54], [-2.03, 9.71, 30.83], [0.21, 1.55, 30.78], [0.74, 8.77, 30.06], [-4.57, 10.56, 29.13], [-3.66, 2.9, 28.78], [-0.34, 1.72, 27.72], [0.44, 8.84, 27.03], [-6.34, 3.7, 26.89], [-2.04, 9.98, 26.12], [-5.53, 10.7, 25.76], [-0.98, 6.88, 47.28], [-4.49, 8.05, 46.79], [-3.36, 5.21, 46.14], [1.73, 5.98, 45.79], [-0.51, 4.26, 45.11], [-6.07, 6.11, 44.23], [-2.14, 7.28, 43.87], [1.34, 6.11, 42.8], [-1.03, 4.43, 42.14], [-4.73, 8.13, 42.12], [-3.85, 5.38, 41.41], [-7.35, 6.54, 40.39], [-0.9, 6.86, 40.1], [-4.39, 8.02, 39.08], [-3.51, 5.27, 38.37], [1.66, 6.01, 38.35], [-0.69, 4.32, 37.64], [-6.08, 6.12, 36.62], [-2.17, 7.28, 36.33], [1.33, 6.12, 35.31], [-1.03, 4.43, 34.6], [-4.73, 8.13, 34.58], [-3.85, 5.38, 33.87], [-7.35, 6.54, 32.85], [-0.9, 6.86, 32.56], [-4.39, 8.02, 31.54], [-3.51, 5.27, 30.83], [1.69, 6.0, 30.85], [-0.7, 4.34, 30.1], [-6.06, 6.08, 29.11], [-2.24, 7.27, 28.55], [1.19, 6.18, 27.87], [-1.08, 4.48, 27.06], [-4.8, 8.12, 26.9], [-3.92, 5.16, 26.06], [-7.25, 6.66, 25.8]], "largest_force_eV_per_A": 0.065}, "notes_on_the_results": {"warnings": ["Ca₂Si's bare levels, and so the dipole, are those of its partly filled plane, and may be far from a real surface's. So may the line-up, where the crystals hardly bond."]}, "run_times": ["structure search with the learned potential PET-MAD and D3 (252 atoms): 327 s on 16 vCPUs (AMD EPYC).", "r²SCAN+rVV10 potentials and edges of a bulk crystal in our DFT code, 2 runs (2 to 12 atoms): 6 to 7 s each on 16 vCPUs (AMD EPYC, Intel Xeon).", "HSE06 band edges of a bulk crystal in our DFT code, 2 runs (2 to 12 atoms): 4 to 19 s each on 16 vCPUs (AMD EPYC, Intel Xeon).", "r²SCAN+rVV10 relaxation of a slab in our DFT code, 3 runs (72 to 252 atoms): 52 to 585 s each on 16 vCPUs (AMD EPYC).", "r²SCAN+rVV10 single point of a slab in our DFT code, 3 runs (72 to 252 atoms): 20 to 267 s each on 16 vCPUs (AMD EPYC)."]}